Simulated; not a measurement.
{"material": "Fm-3m Co₂FeSi(100) on Ibam SiS₂(010)", "family": "metals on semiconductors and insulators", "design": {"substrate": "SiS2", "film": "Co2FeSi", "fit": 1}, "method": "One abrupt interface between two stoichiometric slabs in vacuum, at 0 K, with the film strained to the substrate. Indices are on the axes of each space group's standard setting. Each crystal was relaxed beforehand in r²SCAN+rVV10 in VASP. The learned potential PET-MAD ranked its faces and endings, and with D3 chose the arrangement, and but for magnetic metals and some other magnets set the film's thinning and inner displacements and each slab's far face, which DFT holds as they are. r²SCAN+rVV10 in our DFT code (PAW, 480 eV, dipole correction) relaxed up to 6 Å on each side of the interface, and the same atoms of each slab alone, for up to three pairs of endings. The values are those of the pair with the highest work of separation less the cost of its two cuts, which is the potential's less what the bare slabs gain in DFT. Band edges are those of the unstrained bulk crystals in HSE06, plus any spin–orbit shift from r²SCAN in VASP, lined up by the atoms' potentials in each slab's middle, and followed to the interface along any field there.", "check_against_measurements": {"summary": "The barriers were compared with published measurements on 249 pairs, whatever face was measured and with a pair's two barriers related by its measured gap, and were 0.45 eV off for electrons and 0.53 for holes (root mean square), with the largest misses on wide gaps. Their differences between two substrates under one metal beat predicting none, though for electrons only narrowly without the gaps of over 5 eV, but those between two metals on one substrate didn't: they were 0.44 eV off against 0.38, though 70% of those measured at 0.2 eV or more had the right sign. The works were compared with those of 62 pairs, mostly from liquid drops on ceramics or glass and then raised by 28% (the median by which the solid metals' calculated surface energies exceed their liquids' measured surface tensions), and were 0.76 J/m² too high on average, most of all on nitrides, SiC and diamond, and their differences were worse than predicting none (1.04 against 0.54 J/m²). The dipole is unchecked. Where two metals' barriers were calculated to differ by 0.65 eV or more, the measured difference was typically a third of that, so a ranking of metals is the calculation's, and may not hold in real contacts. The 25 electron barriers that were calculated at 0.6 eV or less, with 1.5 eV or more for holes, were 0.5 eV too low on average. About a fifth of the library was added after this comparison: most of its magnets, ordered alloys and semimetals, every crystal of over 24 atoms, and those with Pr, Nd or a noble gas. Eleven electron barriers with those metals, seven of them Cr's, were then 0.77 eV off, or 0.43 without Cr on BN, which was 2.2 eV too low. Three more were stopped unfinished.", "properties": {"electron barrier": {"bar": "missed, with an error in a change of substrate of 0.63 eV, against a bar of 0.40 and 1.31 for predicting no change", "least_change_taken_as_resolved": "0.65 eV"}, "hole barrier": {"bar": "missed, with an error in a change of substrate of 0.80 eV, against a bar of 0.40 and 1.71 for predicting no change", "least_change_taken_as_resolved": "0.8 eV"}}, "failed": {"a barrier's change between two metals on one substrate": "an error of 0.44 eV, against a bar of 0.40 and 0.38 for predicting no change", "work of separation": "an error in a change of 1.04 J/m², against a bar of 0.45 and 0.54 for predicting no change"}}, "known_limit": "Against measurements of liquid metals on crystals with a gap, this method's works of separation did worse than predicting no change. They are those of ideal, clean faces, and can be many times the measured ones, above all on diamond, SiC and nitrides. Our DFT code often warns that a k-mesh, which is shifted off Γ, lacks the crystal's symmetry. For 107 bulk crystals with that warning, the HSE06 gaps were within 0.1 eV of VASP's. Its effect on the slabs is untested.", "warnings": ["r²SCAN often makes a magnetic metal's moments too large, as it may Co₂FeSi's.", "Nothing tests how far the two crystals would react in time, or whether this interface could be grown. Other faces, endings or oxygen contents can give very different values."], "caution": "Some of these results are doubtful; see the notes after them.", "substrate": {"formula": "SiS2", "space_group": "Ibam", "lattice_lengths_A": [5.58, 9.494, 5.525], "face": "(010)", "cells_in_the_ending": 1, "outer_planes_before_relaxing": "S₂, Si₂ at 1.1 Å, S₂ at 2.3 Å", "on_the_relaxed_bare_face": "each element's outermost atom lies at a depth of 0.0 Å for S and 1.2 Å for Si", "hse06_gap_eV": 3.88, "r2scan_rvv10_gap_without_spin_orbit_coupling_eV": 3.13, "spin_orbit_coupling_included": false, "bare_ionisation_energy_eV": 6.88, "bare_electron_affinity_eV": 3.01}, "film": {"formula": "Co2FeSi", "space_group": "Fm-3m", "lattice_lengths_A": [5.587, 5.587, 5.587], "face": "(100)", "cells_in_the_ending": 1, "outer_planes_before_relaxing": "Co₂, FeSi at 1.4 Å, Co₂ at 2.8 Å", "on_the_relaxed_bare_face": "each element's outermost atom lies at a depth of 0.0 Å for Co, 1.2 Å for Fe and 1.2 Å for Si", "note": "The lattice lengths are the unstrained crystal's, and the bare levels the strained film's.", "bare_work_function_eV": 4.28}, "fit": "2 cells of Co₂FeSi(100) on 1 of SiS₂(010), with [010] along [001], in 30.8 Å² and 64 atoms; the film is strained by −0.1% and −1.1% in the plane and +0.7% along its normal", "values": {"electron_barrier_eV": 2.52, "hole_barrier_eV": 1.35, "work_of_separation_J_per_m2": 2.13, "shortest_distance_across_A": 2.22, "interface_dipole_eV": -1.25}, "standard_errors": {}, "definitions": {"electron_barrier_eV": "The substrate's conduction edge less the Fermi level.", "hole_barrier_eV": "The Fermi level less the substrate's valence edge.", "work_of_separation_J_per_m2": "The energy to part the interface into two relaxed slabs, with the film still strained.", "shortest_distance_across_A": "The shortest distance between an atom of the substrate and one of the film.", "interface_dipole_eV": "How far joining raises the film's levels against the substrate's, from where a common vacuum level puts them."}, "search": ["the learned potential PET-MAD, with D3's dispersion, relaxed 32 placings of 2 pairs of endings, and has a work of separation of 1.68 J/m² for this one", "SiS₂ ends, before relaxing and in one cell of its face, in S₂, Si₂ at 1.1 Å, S₂ at 2.3 Å", "Co₂FeSi ends, before relaxing and in one cell of its face, in Co₂, FeSi at 1.4 Å, Co₂ at 2.8 Å", "the potential has no spin, and was given Ni in place of Co and Cr in place of Fe", "in the search, magnetic Co₂FeSi kept its bulk's structure throughout"], "other_endings": ["in the same DFT with Co₂FeSi ending in FeSi, Co₂ at 1.4 Å, FeSi at 2.8 Å, which ranks 1.46 J/m² behind: electron barrier 0.70 eV, hole barrier 3.18 eV, dipole +0.45 eV and work of separation 0.80 J/m², with a bare work function of 4.15 eV for Co₂FeSi and Fe–S nearest across (its joined cell's furthest atom, of S, moved 0.13 Å)"], "bonding": "shortest distance across 2.22 Å (Co–S, the film's atom first); contacts within 1.17 times their covalent radii and 0.7 Å of both atoms' shortest: Co–S 19.5 per nm² at 2.22–2.33 Å, Co–Si 6.5 per nm² at 2.24 Å, Fe–S 3.2 per nm² at 2.49 Å", "magnetism": ["bulk Co₂FeSi is ferromagnetic, with 1.5 µB on Co and 3.1 µB on Fe and 6.0 µB for each formula unit, which came lowest from 10 collinear starts in VASP's r²SCAN before it was relaxed, by 186 meV for each magnetic atom; longer and non-collinear orders weren't tried, and the real crystal's may differ", "in our DFT code's spheres, which differ from VASP's, its magnetic atoms nearest the interface have 0.9 to 1.4 µB on Co, against 1.5 µB on Co at the bare face; inside the slab they have 3.1 µB on Fe and 1.5 µB on Co", "with spins started as in the bulk, the joined cell has 57.5 µB, and its parts 58.0"], "moments_of_the_structures_atoms_bohr_magnetons": [0.0, -0.0, -0.0, -0.0, 0.0, 0.0, -0.0, -0.0, -0.0, -0.0, -0.0, -0.0, -0.0, -0.0, -0.0, -0.0, -0.0, -0.0, -0.0, -0.05, -0.02, -0.02, 0.03, -0.02, 3.23, 0.01, 1.54, 1.54, 3.05, -0.01, 1.51, 1.51, 3.09, -0.0, 1.51, 1.51, 3.07, -0.0, 1.46, 1.46, 2.93, -0.03, 1.37, 1.37, 3.23, 0.01, 1.54, 1.54, 3.04, -0.01, 1.51, 1.51, 3.09, -0.0, 1.5, 1.5, 3.07, -0.01, 1.45, 1.45, 2.97, -0.02, 0.91, 0.91], "structure": {"cell_A": [[5.525, 0.0, 0.0], [0.0, 5.58, 0.0], [0.0, 0.0, 44.8]], "symbols": "S S Si Si S S S S Si Si S S S S Si Si S S S S Si Si S S Fe Si Co Co Fe Si Co Co Fe Si Co Co Fe Si Co Co Fe Si Co Co Fe Si Co Co Fe Si Co Co Fe Si Co Co Fe Si Co Co Fe Si Co Co", "substrate_atoms": 24, "positions_from_the_learned_potential_A": [[5.52, 3.94, 7.21], [2.76, 1.65, 7.2], [4.14, 2.79, 8.36], [1.38, 2.79, 8.36], [5.52, 1.63, 9.49], [2.76, 3.95, 9.5], [2.76, 1.17, 12.07], [0.0, 4.41, 12.07], [1.38, 5.58, 13.2], [4.14, 5.58, 13.2], [2.76, 4.41, 14.32], [0.0, 1.17, 14.32], [0.0, 3.96, 16.81], [2.76, 1.62, 16.81], [4.14, 2.79, 17.94], [1.38, 2.79, 17.94], [0.0, 1.62, 19.07], [2.76, 3.96, 19.07], [2.75, 0.9, 21.61], [5.51, 4.71, 21.58], [1.26, 0.22, 22.92], [4.25, 0.21, 22.92], [2.75, 3.48, 23.92], [5.51, 2.02, 23.08], [5.51, 0.66, 37.6], [5.51, 3.45, 37.6], [4.13, 4.85, 36.19], [4.13, 2.06, 36.19], [5.51, 3.45, 34.78], [5.51, 0.66, 34.78], [4.13, 2.06, 33.38], [1.36, 2.06, 33.38], [5.51, 0.66, 31.97], [5.51, 3.45, 31.97], [1.36, 2.06, 30.56], [4.13, 2.06, 30.56], [5.51, 3.45, 29.16], [5.51, 0.66, 29.16], [4.13, 2.06, 27.75], [1.36, 2.06, 27.75], [5.51, 0.66, 26.34], [5.51, 3.45, 26.34], [1.36, 2.06, 24.94], [4.13, 2.06, 24.94], [2.74, 3.45, 37.6], [2.74, 0.66, 37.6], [1.36, 2.06, 36.19], [1.36, 4.85, 36.19], [2.74, 0.66, 34.78], [2.74, 3.45, 34.78], [1.36, 4.85, 33.38], [4.13, 4.85, 33.38], [2.74, 3.45, 31.97], [2.74, 0.66, 31.97], [4.13, 4.85, 30.56], [1.36, 4.85, 30.56], [2.74, 0.66, 29.16], [2.74, 3.45, 29.16], [1.36, 4.85, 27.75], [4.13, 4.85, 27.75], [2.74, 3.45, 26.34], [2.74, 0.66, 26.34], [4.13, 4.85, 24.94], [1.36, 4.85, 24.94]], "relaxed_positions_A": [[5.52, 3.94, 7.21], [2.76, 1.65, 7.2], [4.14, 2.79, 8.36], [1.38, 2.79, 8.36], [5.52, 1.63, 9.49], [2.76, 3.95, 9.5], [2.76, 1.17, 12.07], [0.0, 4.41, 12.07], [1.38, 5.58, 13.2], [4.14, 5.58, 13.2], [2.76, 4.41, 14.32], [0.0, 1.17, 14.32], [0.0, 3.96, 16.81], [2.76, 1.62, 16.81], [4.14, 2.79, 17.94], [1.38, 2.79, 17.94], [0.0, 1.62, 19.07], [2.76, 3.96, 19.07], [2.75, 0.87, 21.62], [5.51, 4.65, 21.55], [1.25, 0.14, 22.92], [4.25, 0.14, 22.92], [2.75, 3.53, 23.84], [5.51, 2.0, 23.07], [5.51, 0.66, 37.56], [5.51, 3.45, 37.56], [4.13, 4.84, 36.16], [4.13, 2.06, 36.16], [5.51, 3.45, 34.75], [5.51, 0.66, 34.75], [4.13, 2.06, 33.34], [1.37, 2.06, 33.34], [5.51, 0.66, 31.94], [5.51, 3.45, 31.94], [1.37, 2.06, 30.53], [4.13, 2.06, 30.53], [5.51, 3.45, 29.12], [5.51, 0.66, 29.11], [4.13, 2.05, 27.72], [1.36, 2.05, 27.72], [5.51, 0.65, 26.29], [5.51, 3.49, 26.29], [1.32, 2.05, 24.94], [4.17, 2.05, 24.94], [2.75, 3.45, 37.56], [2.75, 0.66, 37.56], [1.37, 2.06, 36.16], [1.37, 4.84, 36.16], [2.75, 0.66, 34.75], [2.75, 3.45, 34.75], [1.37, 4.84, 33.34], [4.13, 4.84, 33.34], [2.75, 3.45, 31.94], [2.75, 0.66, 31.94], [4.13, 4.84, 30.53], [1.37, 4.84, 30.53], [2.75, 0.66, 29.12], [2.75, 3.45, 29.11], [1.37, 4.84, 27.73], [4.12, 4.84, 27.73], [2.75, 3.41, 26.33], [2.75, 0.68, 26.28], [4.09, 4.87, 24.99], [1.41, 4.87, 24.99]], "largest_force_eV_per_A": 0.071}, "notes_on_the_results": {"warnings": ["The crystals have begun to react or mix, and the values include that. These atoms have lost at least half of their shortest bonds to their own crystal, and are bonded to the other: 1 S of SiS₂ (from Si to Co)."]}, "run_times": ["structure search with the learned potential PET-MAD and D3 (64 atoms): 129 s on 16 vCPUs (AMD EPYC).", "r²SCAN+rVV10 potentials and edges of a bulk crystal in our DFT code (6 atoms): 4 s on 16 vCPUs (AMD EPYC).", "HSE06 band edges of a bulk crystal in our DFT code (6 atoms): 7 s on 16 vCPUs (AMD EPYC).", "r²SCAN+rVV10 relaxation of a slab in our DFT code, 5 runs (24 to 64 atoms): 20 to 1,226 s each on 16 vCPUs (AMD EPYC, Intel Xeon).", "r²SCAN+rVV10 single point of a slab in our DFT code, 5 runs (24 to 64 atoms): 18 to 678 s each on 16 vCPUs (AMD EPYC)."]}